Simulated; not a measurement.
{"formula": "Na3Dy2(BO3)3", "space_group": "Amm2", "property": "refractive index and optical absorption", "method": {"name": "r²SCAN by independent particles, moved to HSE06's gap, without excitons, local fields, phonons or spin–orbit coupling", "program": "our DFT code", "known_error": "We have no test with 4f electrons held in the core, and in our tests on 54 other crystals with direct gaps over 1.2 eV, it missed the refractive index measured below the gap by 3% on average."}, "notes": ["The 4f electrons of Dy are held in the core, so every transition from or to them is missing, and the real crystal can absorb light below these onsets.", "The remaining notes are on the crystal's structure and ground state.", "Dy is calculated as trivalent, with its 4f electrons held in the core, so their moment and levels are left out. Its PAW file is pslibrary's, regenerated with an added f projector that was set by agreement with VASP.", "The gap in r²SCAN is usually too narrow, but the 4f levels that are left out, above all Pr's and Tb's, can really lie inside a wide gap, and make the real one narrower still."], "values": {"refractive_index_at_long_wavelengths": 1.71, "electronic_permittivity": 2.92, "refractive_index_at_589_nm": 1.73, "refractive_index_at_589_nm_by_polarisation": {"along a": 1.73, "along b": 1.74, "along c": 1.72}, "birefringence_at_long_wavelengths": 0.019, "birefringence_at_589_nm": 0.02, "abbe_number": 58, "onset_of_direct_absorption_at_1_per_μm_eV": 6.31, "onset_above_band_gap_eV": 0.68, "onset_of_direct_absorption_at_10_per_μm_eV": 7.44, "direct_absorption_at_589_nm_per_μm": 0, "efficiency_of_an_ideal_solar_cell_0.5_μm_thick_by_direct_absorption_percent": 0.0}, "structure": {"cell": {"a": 5.047, "b": 10.962, "c": 6.757}, "sites": [["Na", "2a", 0, 0, 0], ["Na", "2a", 0, 0, 0.4496], ["Na", "2b", 0.5, 0, 0.6958], ["Dy", "4e", 0.5, 0.2099, 0.3325], ["B", "2b", 0.5, 0, 0.1123], ["B", "4d", 0, 0.2235, 0.6559], ["O", "2b", 0.5, 0, 0.3176], ["O", "4d", 0, 0.162, 0.2349], ["O", "4e", 0.5, 0.109, 0.0146], ["O", "8f", 0.2383, 0.1648, 0.6244]], "relaxed_in": "r²SCAN", "starting_structure": "a guess, made by putting other elements into another crystal's structure, and relaxing or resizing it with learned potentials"}, "ground_state": {"method": "r²SCAN", "program": "our DFT code", "energy_above_hull_meV_per_atom": 11, "magnetic_order_without_4f_moments": "none"}, "notes_on_the_results": {"notes": ["Every transition is moved up by 1.02 eV, which makes the least direct gap 5.64 eV, as in HSE06. That is also its band gap.", "The transition across r²SCAN's least direct gap, at Γ, is forbidden or nearly so: its Kane energy 2|p|²/m is under 0.01 eV. The first transition at that point whose mean Kane energy is 1 eV or more lies 0.66 eV higher.", "Direct absorption that is under 1 per μm, but can still matter in a thick piece, begins at the least direct gap of 5.64 eV.", "Some polarisation reaches 1 per μm at 6.11 eV, and at 6.90 eV all of them do, a spread of 0.79 eV. By axis, it is first reached at 6.11 eV along a, 6.77 eV along b and 6.90 eV along c.", "Up to 13 eV, the mean ε₂, smoothed by 0.1 eV, has a peak of 4.7 at 10.4 eV.", "The onsets share the error of HSE06's gap. In our tests on crystals other than halides to which it gave 4 to 6 eV, HSE06 missed 14 measured band gaps by 0.4 eV on average, nearly always too narrow, and 28 edges of absorption by as much, either way."]}, "run_times": {"this_property": ["Our DFT code, HSE06 single point with band energies (17 atoms, 36 k-points, bands at 4 k-points): 48 s on 16 vCPUs (Intel Xeon).", "Our DFT code, r²SCAN single point with independent-particle optics (17 atoms, 90 k-points, 111 bands, k·p interpolation between the k-points): 44 s on 4 vCPUs (Intel Xeon).", "Our DFT code, r²SCAN single point with independent-particle optics (17 atoms, 90 k-points, 1 k-point for the optics, 40 empty bands): 21 s on 4 vCPUs (Intel Xeon).", "Together these used 17 vCPU-minutes."]}}